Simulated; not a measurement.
{"formula": "La6CO5", "space_group": "C2/m", "property": "Bader charges", "method": {"name": "r²SCAN, with Bader's analysis of the density", "program": "our DFT code", "known_error": "In our tests on over 100 crystals, our DFT code's and VASP's mean charges of an element differed by 0.01 e in the median, and by about 0.3 e at most, in perchlorates, where our DFT code's match a calculation with all the electrons."}, "notes": ["A Bader charge is not an oxidation state: in a salt it's usually smaller, and in an alloy it also counts how the atoms share the space.", "Our own script averages the atoms' charges, and gives any maximum of the density on a bond between two like atoms of a non-metal or metalloid to those atoms.", "Electrons between the atoms, as in an electride, count as an atom's unless the density has a maximum there."], "structure": {"cell": {"a": 6.379, "b": 11.062, "c": 6.393, "beta": 109.57}, "sites": [["La", "4i", 0.2504, 0, 0.7514], ["La", "8j", 0.2491, 0.166, 0.2498], ["C", "2a", 0, 0, 0], ["O", "2d", 0, 0.5, 0.5], ["O", "4g", 0, 0.3323, 0], ["O", "4h", 0, 0.159, 0.5]], "relaxed_in": "r²SCAN", "starting_structure": "a guess, made by putting other elements into another crystal's structure, and relaxing or resizing it with learned potentials"}, "values": {"mean_charges_e": {"La": 1.58, "C": -2.09, "O": -1.48}, "mean_basin_volumes_Å3": {"La": 20.9, "C": 18.2, "O": 13.8}}, "ground_state": {"method": "r²SCAN", "program": "our DFT code", "energy_above_hull_meV_per_atom": 0, "magnetic_order": "none"}, "run_times": {"this_property": ["Our DFT code, r²SCAN single point with Bader charges (12 atoms, 8×8×8 k-mesh): 19 s on 16 vCPUs (AMD EPYC)."]}}